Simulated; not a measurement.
{"property": "structure and energy of a dislocation's core", "host": "ZnO", "host_structure": "wurtzite", "dislocation": "threading mixed (a+c) dislocation", "burgers_vector": "1/3⟨11-23⟩, 6.13 Å long", "line": "[0001]", "glide_plane": "{1-100}", "form": "5/7 ring (rings as seen along the line)", "series": "The threading mixed (a+c) dislocation by host and by form, and the dislocations of ZnO.", "cell": "A periodic cell of 336 atoms, 5.2 Å long along the line, has two straight dislocations of opposite sign. Each lies 18 Å from the nearest other, and the cell was strained to cancel its mean stress, except along the line.", "method": "Plane-wave PAW DFT, at 0 K, with no vibrations or spin–orbit coupling. Every run has a cutoff of 330 eV (the middle of its fade, and below the program's default for many elements) and Gaussian smearing of 0.01 eV. r²SCAN relaxed the structures, at its own lattice. The values in HSE06 and a dielectric-dependent r²SCAN hybrid (23.0% exact exchange, which is 1/ε∞ in r²SCAN) are single points on those. Each supercell's energy follows the DFT code's search for lower electronic states, magnetic ones included. Forces are under 0.005 eV/Å on a 1×1×2 k-mesh that is shifted by a quarter step. The final energies and bands are on Γ-centred meshes, of 1×1×8 in r²SCAN, and 1×1×4 in HSE06 and the dielectric-dependent r²SCAN hybrid.", "search": "Classical potentials, fitted to other crystals of this sort or to this one, relaxed 2397 starts from elasticity, some after heating. DFT relaxed 3 of their low or well-known forms. It also relaxed 3 from further searches in this crystal or its relatives, by DFT or with a potential's help. The learned potential PET-MAD then relaxed 320 random leaps from the lowest, and DFT relaxed 1 of its other forms. Only neutral, stoichiometric cells of this period were tried.", "definition": "Energies are for each Å of one dislocation, as the mean of the two. The excess is over the same atoms in the perfect crystal, and depends on this cell. The core's energy is that less the array's anisotropic elastic energy, such that a lone dipole of width d along x has 2 E_core + 2 K ln(d/b). So it depends on the choice of b as the core's radius. The excess volume is the cell's over the crystal's for the same atoms, at the crystal's length along the line. Forms are compared by the core's energy, with r²SCAN's elastic energies in every method.", "known_errors": "This kind of calculation missed its check against measurements. Only 4 of 11 HSE06 level depths were within a factor of 1.5 (median error 61%), and those of partials in CdTe, ZnSe and GaN, which charge each other in these cells, were 680–850% too deep. r²SCAN matched 9 of 11 imaged forms, no better than guessing, missing AlN's edge and GaN's mixed core. Two spacings in CdTe were 1% and 11% too wide. Energies and bond lengths are unchecked. For the lowest forms of 12 partials and Lomer dislocations, a cell with 1.8 times the atoms changed the core's energy by 0.005 eV/Å (2%) on average, and the array's HSE06 gap by 0.05 eV (5%). Split and metallic cores can change several times as much. In 19 random cases, twice as many leaps from another seed found a lower form twice, by up to 0.015 eV/Å (4%), and once missed the first search's, by 0.07 eV/Å (12%). In 58 tests of r²SCAN, PBEsol and RPBE on small cells, these settings gave forces within 0.5% of those at 600 eV with the default cores.", "doubts": ["Some of these results are doubtful; see the notes after them."], "excess_energy_eV_per_ang": {"r²SCAN": 1.754, "HSE06": 1.943, "dielectric-dependent r²SCAN hybrid": 1.919}, "agreement": "They span 0.189 eV/Å, or 10% of their mean size.", "in_r²SCAN": {"core_energy_eV_per_ang": 1.131, "elastic_energy_eV_per_ang": 0.623, "prefactor_K_eV_per_ang": 0.862, "excess_volume_ang3_per_ang": -5.0, "crystal": {"lattice_ang": {"a": 3.235, "c": 5.211}, "stiffness_GPa": {"C11": 211, "C12": 129, "C13": 113, "C33": 221, "C44": 38}}}, "forms": {"energy_over_r²SCAN's_lowest_form_eV_per_ang": {"a bonding from a further search": {"r²SCAN": 0.0, "HSE06": 0.0, "dielectric-dependent r²SCAN hybrid": 0.0}, "5/7 ring (rings as seen along the line)": {"r²SCAN": 0.123, "HSE06": 0.152, "dielectric-dependent r²SCAN hybrid": 0.134}, "first core: double 5/6 ring, around a split column, split or spread over 5 Å; second core: another bonding, which relaxed from the start 'double 5/6 ring, around a split column' (rings as seen along the line)": {"r²SCAN": 0.238, "HSE06": 0.248, "dielectric-dependent r²SCAN hybrid": 0.253}}, "agreement": "No method puts another form more than 0.005 eV/Å below r²SCAN's lowest.", "caution": "Some of these results are doubtful; see the notes after them.", "notes_on_the_results": {"caution": ["The forms' two cores ended from 17 to 21 Å apart along x. The elastic term makes up for that only roughly: one 60° core of Si differed by 0.06 eV/Å (18%) between 17 and 21 Å."]}}, "Kohn_Sham_levels": {"about": "In eV above the perfect crystal's valence edge, as the potential at the atoms farthest from the cores places it, and at the mesh's k-points. They include the shifts from the array's strain. Where has_gap is false, bands overlap or are partly filled. bands has up to four filled and four empty ones that reach into the gap (in a magnetic cell each is one spin's), each as its lowest and highest level, its filling, and at its end nearest mid-gap its shares within 2.3 bonds of each core (where an even spread gives 0.10).", "r²SCAN": {"crystal's_gap": 1.26, "highest_filled_level": 0.15, "lowest_empty_level": 1.15, "has_gap": true}, "HSE06": {"crystal's_gap": 2.54, "highest_filled_level": 0.19, "lowest_empty_level": 2.4, "has_gap": true, "bands": [[-0.26, 0.07, 1.0, 0.21, 0.21], [-0.25, 0.1, 1.0, 0.14, 0.14], [-0.13, 0.16, 1.0, 0.35, 0.34], [-0.13, 0.19, 1.0, 0.23, 0.25], [2.4, 5.1, 0.0, 0.12, 0.12]]}, "dielectric-dependent r²SCAN hybrid": {"crystal's_gap": 3.36, "highest_filled_level": 0.18, "lowest_empty_level": 3.22, "has_gap": true}}, "structure_in_r²SCAN": {"about": "z is along the line, and y normal to {1-100}. The atoms nearest to a core are given as element, x, y and z in Å from its middle, and Löwdin charge in e (less the cell's mean). Atoms count as bonded within 1.2 times the crystal's bond, and like ones that share no unlike neighbour within 1.22 times their covalent radii's sum and 1.4 bonds (1.5 if both lack a neighbour).", "cell_ang": [[19.17, -19.6, 1.95], [19.17, 19.6, -3.27], [0.0, 0.0, 5.21]], "one of the two cores": {"period_ang": 5.21, "in_5.21_ang_of_line": {"rings_of_3_4_5_or_7_atoms": {}, "atoms_without_their_four_usual_neighbours": {}}, "shortest_and_longest_bonds_ang": {"Zn–O": [1.9, 2.09]}, "least_and_greatest_bond_angle_deg": [82, 139], "least_and_greatest_Voronoi_volume_percent_over_the_crystal's": [-9.9, 7.9], "atoms": ["O -0.53 -0.23 2.17 -1.34", "Zn -0.64 -0.02 0.18 1.34", "O 1.22 0.08 4.97 -1.35", "Zn 1.23 -0.11 3.00 1.35", "O -1.30 1.49 4.16 -1.35", "Zn -1.11 1.68 2.20 1.33", "Zn -1.99 -1.08 3.24 1.34", "Zn 1.76 1.66 0.94 1.34", "O -2.10 -1.26 0.03 -1.32", "O 1.68 1.81 2.90 -1.36", "Zn 0.33 2.63 4.16 1.34", "O 0.08 2.71 0.91 -1.35", "O 2.65 -1.05 2.00 -1.34", "Zn 2.64 -1.21 5.21 1.35", "Zn -1.47 -2.88 1.18 1.33", "O -1.38 -3.01 3.19 -1.33", "O 2.09 -2.85 4.11 -1.33", "Zn 2.03 -2.95 2.10 1.33", "O -3.64 -0.31 2.47 -1.35", "Zn 0.26 -3.70 4.24 1.34", "O 0.38 -3.69 1.06 -1.32", "Zn -3.71 -0.21 0.49 1.35", "Zn -2.65 2.61 5.01 1.35"]}}, "notes_on_the_results": {"doubts": ["The lowest form is in two parts, which the subtracted elastic energy takes as one thin line. "]}, "run_times": ["r²SCAN relaxations of a clean dipole's atoms and cell, in the DFT code, 5 runs (336 atoms): 573 to 1,096 s each on 16 vCPUs (AMD EPYC, Intel Xeon).", "r²SCAN single point of a clean dipole, with a search for lower electronic states, in the DFT code (336 atoms): 26 s on one H200.", "HSE06 single point of a clean dipole, with a search for lower electronic states, in the DFT code (336 atoms): 41 s on one H200.", "dielectric-dependent r²SCAN hybrid single point of a clean dipole, with a search for lower electronic states, in the DFT code (336 atoms): 57 s on one H200.", "a search for other forms of the cores, with the learned potential PET-MAD, 2 runs (336 atoms): 381 to 871 s each on 16 vCPUs (AMD EPYC, Intel Xeon).", "r²SCAN single point of the perfect supercell, with a search for lower electronic states, in the DFT code (336 atoms): 18 s on one H200.", "HSE06 single point of the perfect supercell, with a search for lower electronic states, in the DFT code (336 atoms): 41 s on one H100.", "dielectric-dependent r²SCAN hybrid single point of the perfect supercell, with a search for lower electronic states, in the DFT code (336 atoms): 51 s on one H200."]}